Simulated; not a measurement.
{"property": "cleavage with guests", "host": "Ge", "host_structure": "diamond-cubic", "plane": "(1 0 0)", "guest": "Si on Ge sites", "coverage": "1.55 per nm², which is 1 in 4 of the plane's own cells", "series": ["The cleavage of diamond-cubic Ge on (1 0 0), with guests on Ge sites, 1 in 4 cells", "The cleavage of diamond-cubic Ge on (1 0 0), with Si on Ge sites"], "definition": "The guests lie in an ordered sheet at the cut. The work of separation is the energy to part the crystal at a cut, per unit area, and so is the sum of the two new faces' energies. The rigid one moves the two sides apart with no atom relaxed, and the traction is its slope with the opening. The relaxed work's change for each guest is the guest's energy on the new face less that in the crystal, which is the segregation energy in Rice and Wang's theory of embrittlement. A negative one weakens the crystal. The number of guests is fixed, as in a fast fracture, and every cell is neutral. The relaxed work takes them from their lowest form in the crystal to their lowest on a face, and the rigid one parts the crystal as it has relaxed around them. The rigid values are those of one cut. The cut one layer further along, or one that leaves the guests on the other half, can be weaker. Other defects of the same atoms in the crystal, such as an interstitial guest beside a vacancy, weren't searched, and may be lower. The z axis is the plane's normal, so a slab's upper face is (1 0 0).", "method": "r²SCAN in VASP 6.6.1 (a patched build), on 48 sites that are 17.0 Å thick, in a cell of 8.03 × 8.03 Å, with about 12.5 Å of vacuum once they're apart. The learned potential PET-MAD ranked the plane's cuts, of which r²SCAN's lowest was taken, and searched the clean faces for a reconstruction in this cell. It then relaxed the guest from the faces' outermost Ge sites, and from each sort of Ge site in the crystal, in 100 relaxations. r²SCAN relaxed the lowest forms, and every value and structure here is DFT's. In the crystal the plane's lattice and the cell's lean were held, and its height relaxed on the coarser mesh, so the traction at no opening isn't quite zero. Moments were tried with the guest in the crystal and on a face. Proposed forms in which a layer peels off, or a whole dense plane of a clean face slides onto other sites, were left out, since in a metastable crystal they begin another phase. The slab's middle, with 16 of its atoms, was held as in the crystal. The rest was relaxed on 8 k-points, and the energy is on 16 k-points, with Gaussian smearing of 0.1 eV and, where its faces differ, a dipole correction. A relaxation had that only if the slab has a gap and its two vacuum levels differ by over 1 eV. The closed cell has the same points in the plane, and its cut was opened by lengthening its third vector, with fewer points along that as it opens. All values are from plane waves to 600 eV and the PAW datasets Ge_d_GW and Si. Stresses were corrected for the basis's Pulay stress. Moments, parallel on each face, were tried on the atoms that lose bonds, in the rigid cut and in any low slab with a gap under 0.6 eV. A magnetic state is given if it's over 4 meV lower, so where moments are just setting in, a traction can be too high by a few per cent of the peak. PBEsol and r²SCAN+rVV10 repeated the key energies, and the traction at r²SCAN's peak, as single points on its structures, strained to their own lattices, but for r²SCAN+rVV10, which is on r²SCAN's. HSE06 repeated the relaxed work on the unstrained structures and 4 k-points, with r²SCAN's change to the finer mesh added. The other functionals had the starting moments of r²SCAN's magnetic states, and tried no others. Bader's charges are from critic2. In Si's buckled faces they make the raised atoms positive, though those are usually held to take the electrons, so they aren't a measure of how the dangling bonds are filled. Neighbours are listed out to 3.00 Å, or to 1.22 times the nearest one's distance if that is more, and gaps are those on the k-mesh. There is no spin–orbit coupling, zero-point motion or temperature.", "known_errors": "Values of this sort haven't been checked against measurements. In a few tests, a finer k-mesh, a thicker slab or single points in a second code, our DFT code, moved a guest's change in the relaxed work by about 0.01 eV, or under 1% of its cell's work. A harder search of 9 random cases moved none by over 0.01 eV. Those forms are included, but a face, or a guest on a site, may have a lower one too. The changes in the rigid work and the traction depend far more on the guest's form, and on how it lies to the cut: with N in AlN, two equally low forms give the first as 0.0 and −1.0 eV. ", "doubts": ["Some of these results are doubtful; see the notes after them."], "change_in_the_relaxed_work_eV_per_guest": {"r2SCAN": 0.24, "PBEsol": 0.21, "r2SCAN+rVV10": 0.25, "HSE06": 0.25}, "agreement_on_that_change": "The methods agree on the sign. They span 0.04 eV, or 17% of their mean size.", "change_in_the_relaxed_work_percent": {"r2SCAN": 2.7, "PBEsol": 2.8, "r2SCAN+rVV10": 2.5, "HSE06": 3.0}, "change_in_the_rigid_work_eV_per_guest": {"r2SCAN": 0.52, "PBEsol": 0.48, "r2SCAN+rVV10": 0.51}, "change_in_the_peak_traction_percent": {"r2SCAN": 4.1, "PBEsol": 4.7, "r2SCAN+rVV10": 3.9}, "agreement_on_the_traction's_change": "The methods agree on the sign. They span 0.8 percentage points, or 19% of their mean size.", "relaxed_work_of_separation_J_per_m2": {"with_guests": {"r2SCAN": 2.19, "PBEsol": 1.989, "r2SCAN+rVV10": 2.47, "HSE06": 2.11}, "clean": {"r2SCAN": 2.13, "PBEsol": 1.935, "r2SCAN+rVV10": 2.41, "HSE06": 2.05}}, "peak_traction_GPa": {"with_guests": {"r2SCAN": 24.9, "PBEsol": 21.8, "r2SCAN+rVV10": 25.3}, "clean": {"r2SCAN": 23.9, "PBEsol": 20.9, "r2SCAN+rVV10": 24.4}}, "cut": {"bonds_broken_in_the_cell": "8 Ge–Ge of 2.46 Å", "outermost_atoms": "4 Ge on both faces", "gap_between_its_atomic_planes_ang": 1.42}, "perfect_crystal_r2SCAN": {"space_group": "Fd-3m (227)", "conventional_cell_to_which_the_indices_refer": {"a_ang": 5.681}, "gap_eV": 0.31, "atoms": [{"element": "Ge", "neighbours_ang": "4 Ge at 2.460", "bader_charge_e": 0.0}]}, "guest_in_the_crystal_r2SCAN": {"distance_from_the_cut's_middle_ang": 0.7, "neighbours_ang": "4 Ge at 2.418", "bader_charge_e": 0.32, "expansion_along_the_normal_on_the_coarser_mesh_ang": -0.08, "that_on_the_finer_mesh_estimated_from_its_remaining_stress_ang": -0.04, "gap_eV": 0.37, "starts_on_the_coarser_mesh": [{"start": "one of the search's", "ended": "as the one given"}, {"start": "a shake of the best", "energy_eV": 0.0}], "structure": {"cell_ang": [[8.034, 0.0, 0.0], [0.0, 8.034, 0.0], [0.0, 0.0, 16.966]], "atoms_ang": ["Ge -0.001 2.009 0.707", "Ge 4.020 4.023 2.112", "Ge 2.009 4.022 3.524", "Ge 6.026 6.026 4.948", "Ge 4.016 6.026 6.362", "Ge 8.036 8.036 7.776", "Ge 6.026 8.035 9.190", "Ge 10.043 10.043 10.617", "Ge 8.029 10.043 12.029", "Ge 12.057 12.054 13.441", "Ge 10.043 12.052 14.846", "Ge -0.029 6.026 0.681", "Ge 4.020 8.028 2.112", "Ge 2.009 8.029 3.524", "Ge 6.026 10.043 4.946", "Ge 4.015 10.043 6.358", "Ge 8.036 12.050 7.776", "Ge 6.026 12.050 9.190", "Ge 10.043 14.060 10.606", "Ge 8.034 14.060 12.021", "Ge 12.057 16.065 13.441", "Ge 10.043 16.067 14.846", "Ge 14.060 18.077 16.259", "Ge 4.018 2.009 0.707", "Ge 8.031 4.023 2.112", "Ge 6.026 4.017 3.532", "Ge 10.043 6.026 4.945", "Ge 8.035 6.026 6.362", "Ge 12.050 8.036 7.776", "Ge 10.043 8.036 9.195", "Ge 14.060 10.043 10.607", "Ge 12.056 10.043 12.029", "Ge 16.062 12.054 13.441", "Ge 14.060 12.080 14.872", "Ge 18.077 14.060 16.260", "Ge 4.046 6.026 0.681", "Ge 8.031 8.028 2.112", "Ge 6.026 8.034 3.532", "Ge 10.043 10.043 4.936", "Ge 8.036 10.043 6.358", "Ge 12.050 12.050 7.776", "Ge 10.043 12.049 9.195", "Ge 14.060 14.060 10.605", "Ge 12.051 14.060 12.021", "Ge 16.062 16.065 13.441", "Ge 14.060 16.039 14.872", "Ge 18.077 18.077 16.259", "Si 14.060 14.060 16.259"]}}, "guest_on_a_face_r2SCAN": {"face": "upper", "height_over_the_host's_outermost_atom_ang": -0.92, "neighbours_ang": "2 Ge at 2.386, 1 Ge at 2.462", "bader_charge_e": 0.16, "slab_gap_eV": 0.06, "work_function_eV": {"upper_face": 4.8, "lower_face": 4.73}, "starts_on_the_coarser_mesh": [{"start": "one of the search's", "ended": "as the one given"}, {"start": "one of the search's", "energy_eV": 0.13, "face": "upper", "height_over_the_host's_outermost_atom_ang": -0.23, "neighbours_ang": "1 Ge at 2.403, 2 Ge at 2.447"}, {"start": "one of the search's", "energy_eV": 0.28, "face": "upper", "height_over_the_host's_outermost_atom_ang": -0.9, "neighbours_ang": "2 Ge at 2.399, 1 Ge at 2.477"}, {"start": "a shake of the best", "energy_eV": 0.0}], "structure": {"cell_ang": [[8.034, 0.0, 0.0], [0.0, 8.034, 0.0], [0.0, 0.0, 28.1]], "atoms_ang": ["Ge -0.979 2.009 6.820", "Ge 4.098 3.895 7.606", "Ge 2.014 4.018 8.971", "Ge 6.037 6.026 10.575", "Ge 4.017 6.026 11.931", "Ge 8.034 8.035 13.351", "Ge 6.026 8.035 14.771", "Ge 10.043 10.043 16.192", "Ge 8.027 10.043 17.678", "Ge 12.048 12.055 18.931", "Ge 10.117 11.933 20.505", "Ge 13.425 14.060 22.126", "Ge -0.621 6.026 6.002", "Ge 4.098 8.157 7.606", "Ge 2.014 8.034 8.971", "Ge 6.016 10.043 10.574", "Ge 4.017 10.043 11.931", "Ge 8.034 12.052 13.351", "Ge 6.026 12.052 14.771", "Ge 10.043 14.060 16.192", "Ge 8.041 14.060 17.686", "Ge 12.048 16.065 18.931", "Ge 10.117 16.187 20.505", "Ge 4.647 2.009 6.001", "Ge 7.962 4.141 7.610", "Ge 6.028 4.018 9.186", "Ge 10.049 6.026 10.443", "Ge 8.034 6.026 11.931", "Ge 12.051 8.035 13.351", "Ge 10.043 8.035 14.771", "Ge 14.060 10.043 16.192", "Ge 12.038 10.043 17.547", "Ge 16.054 12.046 19.158", "Ge 13.971 12.139 20.535", "Ge 19.046 14.060 21.308", "Ge 5.008 6.026 6.818", "Ge 7.962 7.911 7.610", "Ge 6.028 8.034 9.186", "Ge 10.035 10.043 10.443", "Ge 8.034 10.043 11.931", "Ge 12.051 12.052 13.351", "Ge 10.043 12.052 14.771", "Ge 14.060 14.060 16.192", "Ge 12.063 14.060 17.542", "Ge 16.054 16.074 19.158", "Ge 13.971 15.981 20.535", "Ge 18.780 18.077 22.073", "Si 13.049 18.077 21.204"]}}, "clean_slab_r2SCAN": {"slab_gap_eV": 0.09, "work_function_eV": 4.73, "largest_move_from_the_crystal's_sites_ang": 1.14, "gain_over_the_plane's_own_cell_by_reconstructing_J_per_m2": 1.08}, "rigid_opening_with_guests_r2SCAN": {"columns": ["opening_ang", "energy_J_per_m2", "traction_GPa", "gap_eV", "largest_moment_muB"], "rows": ["0 | 0.0 | -0.17 | 0.37 | –", "0.25 | 0.207 | 15.5 | 0.06 | –", "0.45 | 0.604 | 23.3 | 0.0 | –", "0.56 | 0.871 | 24.9 | 0.0 | –", "0.65 | 1.096 | 24.0 | 0.0 | –", "0.9 | 1.682 | 22.4 | 0.0 | –", "1.4 | 2.575 | 13.4 | 0.0 | –", "2.2 | 3.255 | 4.76 | 0.0 | –", "apart | 3.554 | – | 0.0 | 0.09"]}, "rigid_opening_clean_r2SCAN": {"columns": ["opening_ang", "energy_J_per_m2", "traction_GPa", "gap_eV", "largest_moment_muB"], "rows": ["0 | 0.0 | 0.12 | 0.31 | –", "0.25 | 0.212 | 15.4 | 0.05 | –", "0.45 | 0.605 | 22.7 | 0.0 | –", "0.58 | 0.913 | 23.9 | 0.0 | –", "0.65 | 1.08 | 23.6 | 0.0 | –", "0.9 | 1.643 | 21.6 | 0.0 | –", "1.4 | 2.495 | 12.0 | 0.0 | –", "2.2 | 3.144 | 4.53 | 0.0 | –", "apart | 3.425 | – | 0.0 | 0.09"]}, "notes_on_the_results": {"doubts": ["From either of two starts, a single point for PBEsol's value kept under half the moments of the state that it repeats, so it may be another magnetic state's.", "Even in the plane's own cell, the clean faces are a reconstruction that the search found, and which may need heat to form. Relaxed as they were cut, their work without spin is 0.26 J/m², or 12%, higher."]}, "run_times": ["r²SCAN relaxation of the crystal, in VASP (2 atoms): 154 s on 16 vCPUs (AMD EPYC).", "a search of cuts and their faces on the learned potential PET-MAD (12 atoms): 70 s on 16 vCPUs (AMD EPYC).", "r²SCAN relaxation of a slab, in VASP, 3 runs (12 atoms): 279 to 851 s each on 16 vCPUs (AMD EPYC).", "r²SCAN trial of moments, in VASP, 2 runs (12 atoms): 394 to 609 s each on 16 vCPUs (AMD EPYC).", "r²SCAN relaxation of a slab, from a shake, in VASP (12 atoms): 970 s on 16 vCPUs (AMD EPYC).", "a search of faces in a wider cell on the learned potential PET-MAD (48 atoms): 717 s on 16 vCPUs (AMD EPYC).", "r²SCAN relaxation of a slab, in VASP, 6 runs (48 atoms): 3,266 to 7,977 s each on 32 vCPUs (AMD EPYC).", "r²SCAN trial of moments, in VASP, 8 runs (48 atoms): 1,583 to 6,218 s each on 32 vCPUs (AMD EPYC, Intel Xeon).", "r²SCAN relaxation of a slab, from a shake, in VASP, 2 runs (48 atoms): 6,020 to 9,220 s each on 32 vCPUs (AMD EPYC).", "a search of a guest's sites on the learned potential PET-MAD (48 atoms): 299 s on 16 vCPUs (AMD EPYC).", "r²SCAN single point of the closed cell, in VASP, 5 runs (48 atoms): 342 to 2,976 s each on 32 vCPUs (AMD EPYC, Intel Xeon).", "r²SCAN single point of a slab, in VASP, 6 runs (48 atoms): 1,303 to 9,535 s each on 32 vCPUs (AMD EPYC).", "r²SCAN single point of a partly opened cut, in VASP, 14 runs (48 atoms): 2,556 to 17,585 s each on 32 vCPUs (AMD EPYC, Intel Xeon).", "PBEsol relaxation of the crystal, in VASP (2 atoms): 26 s on 16 vCPUs (AMD EPYC).", "PBEsol single point of the closed cell, in VASP, 2 runs (48 atoms): 540 to 1,033 s each on 32 vCPUs (AMD EPYC).", "PBEsol single point of a slab, in VASP, 6 runs (48 atoms): 1,935 to 8,173 s each on 32 vCPUs (AMD EPYC).", "PBEsol single point of a partly opened cut, in VASP, 2 runs (48 atoms): 1,689 to 2,126 s each on 32 vCPUs (AMD EPYC).", "r²SCAN+rVV10 single point of the closed cell, in VASP, 2 runs (48 atoms): 1,423 to 2,500 s each on 32 vCPUs (AMD EPYC).", "r²SCAN+rVV10 single point of a slab, in VASP, 4 runs (48 atoms): 3,207 to 7,670 s each on 32 vCPUs (AMD EPYC).", "r²SCAN+rVV10 single point of a partly opened cut, in VASP, 2 runs (48 atoms): 4,323 to 11,157 s each on 32 vCPUs (AMD EPYC, Intel Xeon).", "HSE06 single point of the closed cell, in VASP, 2 runs (48 atoms): 9,102 to 15,636 s each on 32 vCPUs (AMD EPYC).", "HSE06 single point of a slab, in VASP, 2 runs (48 atoms): 14,853 to 17,673 s each on 32 vCPUs (AMD EPYC, Intel Xeon).", "r²SCAN relaxation of the crystal with its guest, in VASP (48 atoms): 2,833 s on 32 vCPUs (Intel Xeon).", "r²SCAN relaxation of the crystal with its guest, from a shake, in VASP (48 atoms): 6,917 s on 32 vCPUs (AMD EPYC)."]}